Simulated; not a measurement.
{"series": "Reactions with SnCl4 in the gas: exchange of ligands, by its Sn–Cl, at a precursor's H", "what_changes": "the precursor, which may be a fragment of one or the product of its earlier exchanges, and may never have been made", "about": "These values are gathered from the members' own records, and the series may have further members that aren't given here. A pair of members is compared in the methods that have both. The methods disagree on it if two put it in opposite orders, each by more than any stated margin, and it's otherwise too close to tell if one is within that margin. Signs are counted likewise. A percentage is null where the mean size is within the margin. Agreement between methods doesn't show that they're right.", "quantities": [{"quantity": "the reaction's enthalpy at 298 K, in kJ/mol", "methods_and_checks": ["Single points in def2-TZVPD in PySCF, on ωB97X-D3(BJ) structures (or in a few cases ωB97X-V's) that the learned potential OrbMol-v2 proposed, with harmonic thermal terms. Each is one reaction of free molecules in the gas, which was listed by rule, and the pair may react faster in another way. Against measurements on small molecules, ωB97M-V missed three of our five marks. Its reaction enthalpies are off by 7 kJ/mol on average (8%) in 27 cases with no transition metal, which passed, and by 20 (24%) in 14 with one, which missed. Its 16 rates of abstraction are off threefold on average, which passed. Its 12 other rates are off twentyfold, and their changes between like cases by 106%, which missed. The worst are its only two of transition metals: Ti(NMe2)4 with NH3 is ten million times too slow, for no known reason, and Fe(CO)4 with H2, which changes spin, 20,000 times too fast. Its 20 activation energies are off by 7 kJ/mol (42%), which missed. In that order CCSD(T), which lacks that Ti case, is off by 6%, 16%, elevenfold, eightfold and 21%. Four more cases have no calculated rate. Nearly all the rates are of silanes and germanes, and none is of Mo, W, Ru, Rh or Ir, nor of an exchange between centres, a silylation, an addition to an oxo or a transfer of O."], "members": [{"member": "SiH2I2 + SnCl4 → SiHClI2 + SnHCl3", "ωB97M-V": -21.1, "PW6B95-D3(BJ)": -19.3, "PBE0-D3(BJ)": -19.9, "r²SCAN-D4": -18.8}, {"member": "SiH3N(CH3)2 + SnCl4 → SiH2ClN(CH3)2 + SnHCl3", "ωB97M-V": -46.8, "PW6B95-D3(BJ)": -44.0, "PBE0-D3(BJ)": -45.6, "r²SCAN-D4": -44.7}, {"member": "SiHCl3 + SnCl4 → SiCl4 + SnHCl3", "ωB97M-V": -20.5, "PW6B95-D3(BJ)": -17.0, "PBE0-D3(BJ)": -18.5, "r²SCAN-D4": -18.3}], "agreement": {"margin": 4.0, "all methods": {"on_each_member's_sign": {"agree": 3, "disagree": 0}, "on_each_pair's_order": {"agree": 2, "disagree": 0, "too_close_to_tell": 1}}, "PW6B95-D3(BJ) against ωB97M-V": {"on_each_member's_sign": {"agree": 3, "disagree": 0}, "on_each_pair's_order": {"agree": 2, "disagree": 0, "too_close_to_tell": 1}, "mean_difference": 2.7, "mean_absolute_difference_as_percent_of_the_mean_size": 9.2, "mean_absolute_difference_in_changes_between_members_as_percent_of_their_mean_size": 6.5}, "PBE0-D3(BJ) against ωB97M-V": {"on_each_member's_sign": {"agree": 3, "disagree": 0}, "on_each_pair's_order": {"agree": 2, "disagree": 0, "too_close_to_tell": 1}, "mean_difference": 1.47, "mean_absolute_difference_as_percent_of_the_mean_size": 5.0, "mean_absolute_difference_in_changes_between_members_as_percent_of_their_mean_size": 3.0}, "r²SCAN-D4 against ωB97M-V": {"on_each_member's_sign": {"agree": 3, "disagree": 0}, "on_each_pair's_order": {"agree": 2, "disagree": 0, "too_close_to_tell": 1}, "mean_difference": 2.2, "mean_absolute_difference_as_percent_of_the_mean_size": 7.5, "mean_absolute_difference_in_changes_between_members_as_percent_of_their_mean_size": 0.8}}}, {"quantity": "the enthalpy of the fastest path's highest saddle over the free reactants at 298 K, in kJ/mol", "methods_and_checks": ["Single points in def2-TZVPD in PySCF, on ωB97X-D3(BJ) structures (or in a few cases ωB97X-V's) that the learned potential OrbMol-v2 proposed, with harmonic thermal terms. Each is one reaction of free molecules in the gas, which was listed by rule, and the pair may react faster in another way. Against measurements on small molecules, ωB97M-V missed three of our five marks. Its reaction enthalpies are off by 7 kJ/mol on average (8%) in 27 cases with no transition metal, which passed, and by 20 (24%) in 14 with one, which missed. Its 16 rates of abstraction are off threefold on average, which passed. Its 12 other rates are off twentyfold, and their changes between like cases by 106%, which missed. The worst are its only two of transition metals: Ti(NMe2)4 with NH3 is ten million times too slow, for no known reason, and Fe(CO)4 with H2, which changes spin, 20,000 times too fast. Its 20 activation energies are off by 7 kJ/mol (42%), which missed. In that order CCSD(T), which lacks that Ti case, is off by 6%, 16%, elevenfold, eightfold and 21%. Four more cases have no calculated rate. Nearly all the rates are of silanes and germanes, and none is of Mo, W, Ru, Rh or Ir, nor of an exchange between centres, a silylation, an addition to an oxo or a transfer of O."], "members": [{"member": "SiH2I2 + SnCl4 → SiHClI2 + SnHCl3", "ωB97M-V": 125.5, "PW6B95-D3(BJ)": 109.2, "PBE0-D3(BJ)": 104.6, "r²SCAN-D4": 106.8}, {"member": "SiH3N(CH3)2 + SnCl4 → SiH2ClN(CH3)2 + SnHCl3", "ωB97M-V": 88.0, "PW6B95-D3(BJ)": 76.8, "PBE0-D3(BJ)": 71.8, "r²SCAN-D4": 69.4}, {"member": "SiHCl3 + SnCl4 → SiCl4 + SnHCl3", "ωB97M-V": 147.5, "PW6B95-D3(BJ)": 137.0, "PBE0-D3(BJ)": 131.9, "r²SCAN-D4": 133.4}], "agreement": {"margin": 4.0, "all methods": {"on_each_member's_sign": {"agree": 3, "disagree": 0}, "on_each_pair's_order": {"agree": 3, "disagree": 0}}, "PW6B95-D3(BJ) against ωB97M-V": {"on_each_member's_sign": {"agree": 3, "disagree": 0}, "on_each_pair's_order": {"agree": 3, "disagree": 0}, "mean_difference": -12.7, "mean_absolute_difference_as_percent_of_the_mean_size": 10.5, "mean_absolute_difference_in_changes_between_members_as_percent_of_their_mean_size": 9.7}, "PBE0-D3(BJ) against ωB97M-V": {"on_each_member's_sign": {"agree": 3, "disagree": 0}, "on_each_pair's_order": {"agree": 3, "disagree": 0}, "mean_difference": -17.6, "mean_absolute_difference_as_percent_of_the_mean_size": 14.6, "mean_absolute_difference_in_changes_between_members_as_percent_of_their_mean_size": 8.9}, "r²SCAN-D4 against ωB97M-V": {"on_each_member's_sign": {"agree": 3, "disagree": 0}, "on_each_pair's_order": {"agree": 3, "disagree": 0}, "mean_difference": -17.1, "mean_absolute_difference_as_percent_of_the_mean_size": 14.2, "mean_absolute_difference_in_changes_between_members_as_percent_of_their_mean_size": 7.7}}}]}